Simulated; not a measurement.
{"series": "On oxides, a metal atom takes 2 Cl and then 1 PMe₃", "what_changes": "the surface", "about": "These values are gathered from the members' own records, and the series may have further members that aren't given here. A pair of members is compared in the methods that have both. The methods disagree on it if two put it in opposite orders, each by more than any stated margin, and it's otherwise too close to tell if one is within that margin. Signs are counted likewise. A percentage is null where the mean size is within the margin. Agreement between methods doesn't show that they're right.", "quantities": [{"quantity": "the energy to take up the last ligand, in eV", "methods_and_checks": ["A model of a step in thermal atomic layer etching. Materials and reagents are varied systematically, so this pair needn't be a known or workable etch. Each value is the energy of its equation's right side less the left, so a large positive one is a very unfavourable step. What isn't in square brackets is a gas. Each gas is the one written molecule, though some would condense or form dimers, as those of Al and Ga do strongly. Plane-wave PAW DFT, with no zero-point terms. Learned potentials proposed the structures, r²SCAN+rVV10 converged them, and any other method is a single point on those. RPBE has no dispersion term, so can put a state that dispersion binds, as it does a large adsorbed molecule, far too high. This sort of step hasn't been checked against measurements on surfaces. With two or more ligands on the atom, one search alone can miss a far lower form. "], "members": [{"member": "bare CoO(100)", "note": "[Co with 2 Cl, 2 H] + PMe₃ → [Co with 2 Cl and 1 PMe₃, 2 H]. PMe₃ is trimethylphosphine. HSE06-D3(BJ) and rev-vdW-DF2 are less sure here. Its own record lists a doubt.", "r²SCAN+rVV10": -1.46, "HSE06-D3(BJ)": -1.12, "rev-vdW-DF2": -1.53, "RPBE": -0.45}, {"member": "bare CuO(111)", "note": "[Cu with 2 Cl, 2 H] + PMe₃ → [Cu with 2 Cl and 1 PMe₃, 2 H]. With 2 Cl and 1 PMe₃, the Cu atom has moved 6.0 Å from its site, and is already partly removed. On the surface the Cu ion changes its valence. PMe₃ is trimethylphosphine. By a learned potential, the surface with 2 Cl and 1 PMe₃ on its Cu atom and 2 H on its O atoms is metastable by about 1.3 eV. RPBE and rev-vdW-DF2 are less sure here. Its own record lists a doubt.", "r²SCAN+rVV10": -1.04, "HSE06-D3(BJ)": -0.8, "RPBE": -0.63}, {"member": "bare MgO(100)", "note": "[Mg with 2 Cl, 2 H] + PMe₃ → [Mg with 2 Cl and 1 PMe₃, 2 H]. PMe₃ is trimethylphosphine. By a learned potential, the surface with 2 Cl and 1 PMe₃ on its Mg atom and 2 H on its O atoms is metastable by about 0.4 eV.", "r²SCAN+rVV10": -0.89, "HSE06-D3(BJ)": -1.1, "rev-vdW-DF2": -0.74, "RPBE": 0.1, "ωB97M-V": -0.91}, {"member": "bare NiO(100)", "note": "[Ni with 2 Cl, 2 H] + PMe₃ → [Ni with 2 Cl and 1 PMe₃, 2 H]. PMe₃ is trimethylphosphine. HSE06-D3(BJ) is less sure here. Its own record lists a doubt.", "r²SCAN+rVV10": -1.7, "HSE06-D3(BJ)": -1.58, "rev-vdW-DF2": -1.66, "RPBE": -0.52, "ωB97M-V": -1.47}, {"member": "bare wurtzite ZnO(10-10)", "note": "[Zn with 2 Cl, 2 H] + PMe₃ → [Zn with 2 Cl and 1 PMe₃, 2 H]. With 2 Cl, a ligand is mainly bonded to a neighbouring Zn atom. With 2 Cl and 1 PMe₃, the Zn atom has moved 6.5 Å from its site, and is already partly removed. PMe₃ is trimethylphosphine. By a learned potential, the surface with 2 Cl and 1 PMe₃ on its Zn atom and 2 H on its O atoms is metastable by about 0.4 eV.", "r²SCAN+rVV10": -1.45, "HSE06-D3(BJ)": -1.51, "rev-vdW-DF2": -1.34, "RPBE": -0.71, "ωB97M-V": -1.34}]}, {"quantity": "the energy for the atom to leave with its ligands, in eV", "methods_and_checks": ["A model of a step in thermal atomic layer etching. Materials and reagents are varied systematically, so this pair needn't be a known or workable etch. Each value is the energy of its equation's right side less the left, so a large positive one is a very unfavourable step. What isn't in square brackets is a gas. Each gas is the one written molecule, though some would condense or form dimers, as those of Al and Ga do strongly. Plane-wave PAW DFT, with no zero-point terms. Learned potentials proposed the structures, r²SCAN+rVV10 converged them, and any other method is a single point on those. RPBE has no dispersion term, so can put a state that dispersion binds, as it does a large adsorbed molecule, far too high. This sort of step hasn't been checked against measurements on surfaces. With two or more ligands on the atom, one search alone can miss a far lower form. "], "members": [{"member": "bare CoO(100)", "note": "[Co with 2 Cl and 1 PMe₃, 2 H] → [vacancy, 2 H] + CoCl₂(PMe₃). In r²SCAN+rVV10 another spin of CoCl₂(PMe₃) lies within 0.3 eV, which the other methods didn't calculate and may prefer. HSE06-D3(BJ) and rev-vdW-DF2 are less sure here. Its own record lists a doubt.", "r²SCAN+rVV10": 3.24, "HSE06-D3(BJ)": 3.14, "rev-vdW-DF2": 2.96, "RPBE": 0.96}, {"member": "bare CuO(111)", "note": "[Cu with 2 Cl and 1 PMe₃, 2 H] → [vacancy, 2 H] + CuCl₂(PMe₃). With 2 Cl and 1 PMe₃, the Cu atom has moved 6.0 Å from its site, and is already partly removed. On the surface the Cu ion changes its valence. By a learned potential, the surface with 2 Cl and 1 PMe₃ on its Cu atom and 2 H on its O atoms is metastable by about 1.3 eV. RPBE and rev-vdW-DF2 are less sure here. Its own record lists a doubt.", "r²SCAN+rVV10": 2.76, "HSE06-D3(BJ)": 2.22, "rev-vdW-DF2": 2.51}, {"member": "bare MgO(100)", "note": "[Mg with 2 Cl and 1 PMe₃, 2 H] → [vacancy, 2 H] + MgCl₂(PMe₃). By a learned potential, the surface with 2 Cl and 1 PMe₃ on its Mg atom and 2 H on its O atoms is metastable by about 0.4 eV.", "r²SCAN+rVV10": 3.13, "HSE06-D3(BJ)": 3.72, "rev-vdW-DF2": 2.7, "RPBE": 1.16, "ωB97M-V": 3.15}, {"member": "bare NiO(100)", "note": "[Ni with 2 Cl and 1 PMe₃, 2 H] → [vacancy, 2 H] + NiCl₂(PMe₃). In r²SCAN+rVV10 another spin of NiCl₂(PMe₃) lies within 0.3 eV, which the other methods didn't calculate and may prefer. The Ni ion's spin changes, on which methods differ much. HSE06-D3(BJ) is less sure here. Its own record lists a doubt.", "r²SCAN+rVV10": 3.17, "HSE06-D3(BJ)": 3.44, "rev-vdW-DF2": 2.21, "RPBE": 0.49, "ωB97M-V": 3.24}, {"member": "bare wurtzite ZnO(10-10)", "note": "[Zn with 2 Cl and 1 PMe₃, 2 H] → [vacancy, 2 H] + ZnCl₂(PMe₃). With 2 Cl and 1 PMe₃, the Zn atom has moved 6.5 Å from its site, and is already partly removed. By a learned potential, the surface with 2 Cl and 1 PMe₃ on its Zn atom and 2 H on its O atoms is metastable by about 0.4 eV.", "r²SCAN+rVV10": 3.4, "HSE06-D3(BJ)": 3.47, "rev-vdW-DF2": 2.9, "RPBE": 1.44, "ωB97M-V": 3.39}]}, {"quantity": "the energy of the whole removal from this site, in eV", "methods_and_checks": ["A model of a step in thermal atomic layer etching. Materials and reagents are varied systematically, so this pair needn't be a known or workable etch. Each value is the energy of its equation's right side less the left, so a large positive one is a very unfavourable step. What isn't in square brackets is a gas. Each gas is the one written molecule, though some would condense or form dimers, as those of Al and Ga do strongly. Plane-wave PAW DFT, with no zero-point terms. Learned potentials proposed the structures, r²SCAN+rVV10 converged them, and any other method is a single point on those. RPBE has no dispersion term, so can put a state that dispersion binds, as it does a large adsorbed molecule, far too high. This sort of step hasn't been checked against measurements on surfaces. With two or more ligands on the atom, one search alone can miss a far lower form. "], "members": [{"member": "bare CoO(100)", "note": "[surface] + 2 HCl + PMe₃ → [vacancy, 2 H] + CoCl₂(PMe₃). In r²SCAN+rVV10 another spin of CoCl₂(PMe₃) lies within 0.3 eV, which the other methods didn't calculate and may prefer. HSE06-D3(BJ) and rev-vdW-DF2 are less sure here. Its own record lists a doubt.", "r²SCAN+rVV10": -1.46, "HSE06-D3(BJ)": -1.17, "rev-vdW-DF2": -2.01, "RPBE": -1.82}, {"member": "bare CuO(111)", "note": "[surface] + 2 HCl + PMe₃ → [vacancy, 2 H] + CuCl₂(PMe₃). RPBE and rev-vdW-DF2 are less sure here. Its own record lists a doubt.", "r²SCAN+rVV10": -2.3, "HSE06-D3(BJ)": -2.44, "rev-vdW-DF2": -1.84, "RPBE": -1.9}, {"member": "bare MgO(100)", "note": "[surface] + 2 HCl + PMe₃ → [vacancy, 2 H] + MgCl₂(PMe₃).", "r²SCAN+rVV10": -0.13, "HSE06-D3(BJ)": 0.06, "rev-vdW-DF2": -0.02, "RPBE": -0.08, "ωB97M-V": -0.01}, {"member": "bare NiO(100)", "note": "[surface] + 2 HCl + PMe₃ → [vacancy, 2 H] + NiCl₂(PMe₃). In r²SCAN+rVV10 another spin of NiCl₂(PMe₃) lies within 0.3 eV, which the other methods didn't calculate and may prefer. The Ni ion's spin changes, on which methods differ much. HSE06-D3(BJ) is less sure here. Its own record lists a doubt.", "r²SCAN+rVV10": -1.04, "HSE06-D3(BJ)": -0.68, "rev-vdW-DF2": -1.76, "RPBE": -1.45, "ωB97M-V": -0.48}, {"member": "bare wurtzite ZnO(10-10)", "note": "[surface] + 2 HCl + PMe₃ → [vacancy, 2 H] + ZnCl₂(PMe₃).", "r²SCAN+rVV10": -2.29, "HSE06-D3(BJ)": -2.31, "rev-vdW-DF2": -2.21, "RPBE": -2.34, "ωB97M-V": -2.26}], "agreement": {"margin": 0.03, "all methods but RPBE": {"on_each_member's_sign": {"agree": 4, "disagree": 1}, "on_each_pair's_order": {"agree": 8, "disagree": 2}}, "all methods": {"on_each_member's_sign": {"agree": 4, "disagree": 1}, "on_each_pair's_order": {"agree": 8, "disagree": 2}}, "HSE06-D3(BJ) against r²SCAN+rVV10": {"on_each_member's_sign": {"agree": 4, "disagree": 1}, "on_each_pair's_order": {"agree": 9, "disagree": 0, "too_close_to_tell": 1}, "mean_difference": 0.136, "mean_absolute_difference_as_percent_of_the_mean_size": 13.9, "mean_absolute_difference_in_changes_between_members_as_percent_of_their_mean_size": 23.4}, "rev-vdW-DF2 against r²SCAN+rVV10": {"on_each_member's_sign": {"agree": 4, "disagree": 0, "too_close_to_tell": 1}, "on_each_pair's_order": {"agree": 8, "disagree": 1, "too_close_to_tell": 1}, "mean_difference": -0.124, "mean_absolute_difference_as_percent_of_the_mean_size": 26.6, "mean_absolute_difference_in_changes_between_members_as_percent_of_their_mean_size": 54.0}, "ωB97M-V against r²SCAN+rVV10": {"on_each_member's_sign": {"agree": 2, "disagree": 0, "too_close_to_tell": 1}, "on_each_pair's_order": {"agree": 3, "disagree": 0}, "mean_difference": 0.237, "mean_absolute_difference_as_percent_of_the_mean_size": 20.5, "mean_absolute_difference_in_changes_between_members_as_percent_of_their_mean_size": 24.5}, "RPBE against r²SCAN+rVV10": {"on_each_member's_sign": {"agree": 5, "disagree": 0}, "on_each_pair's_order": {"agree": 9, "disagree": 0, "too_close_to_tell": 1}, "mean_difference": -0.074, "mean_absolute_difference_as_percent_of_the_mean_size": 17.6, "mean_absolute_difference_in_changes_between_members_as_percent_of_their_mean_size": 36.3}}}, {"quantity": "the energy of the whole removal from the bulk crystal, in eV", "methods_and_checks": ["A model of a step in thermal atomic layer etching. Materials and reagents are varied systematically, so this pair needn't be a known or workable etch. Each value is the energy of its equation's right side less the left, so a large positive one is a very unfavourable step. What isn't in square brackets is a gas. Each gas is the one written molecule, though some would condense or form dimers, as those of Al and Ga do strongly. Plane-wave PAW DFT, with no zero-point terms. Learned potentials proposed the structures, r²SCAN+rVV10 converged them, and any other method is a single point on those. RPBE has no dispersion term, so can put a state that dispersion binds, as it does a large adsorbed molecule, far too high. This sort of step hasn't been checked against measurements on surfaces. With two or more ligands on the atom, one search alone can miss a far lower form. "], "members": [{"member": "bare CoO(100)", "note": "[Co's share of the crystal] + 2 HCl + PMe₃ → CoCl₂(PMe₃) + H₂O. In r²SCAN+rVV10 another spin of CoCl₂(PMe₃) lies within 0.3 eV, which the other methods didn't calculate and may prefer. It doesn't depend on the face. Its own record lists a doubt.", "r²SCAN+rVV10": -0.8, "HSE06-D3(BJ)": -0.87, "rev-vdW-DF2": -1.01, "RPBE": -1.62}, {"member": "bare CuO(111)", "note": "[Cu's share of the crystal] + 2 HCl + PMe₃ → CuCl₂(PMe₃) + H₂O. It doesn't depend on the face. Its own record lists a doubt.", "r²SCAN+rVV10": -1.31, "HSE06-D3(BJ)": -1.36, "rev-vdW-DF2": -1.39, "RPBE": -1.84}, {"member": "bare MgO(100)", "note": "[Mg's share of the crystal] + 2 HCl + PMe₃ → MgCl₂(PMe₃) + H₂O. It doesn't depend on the face.", "r²SCAN+rVV10": 0.32, "HSE06-D3(BJ)": 0.42, "rev-vdW-DF2": 0.24, "RPBE": -0.3, "ωB97M-V": 0.37}, {"member": "bare NiO(100)", "note": "[Ni's share of the crystal] + 2 HCl + PMe₃ → NiCl₂(PMe₃) + H₂O. In r²SCAN+rVV10 another spin of NiCl₂(PMe₃) lies within 0.3 eV, which the other methods didn't calculate and may prefer. The Ni ion's spin changes, on which methods differ much. It doesn't depend on the face. Its own record lists a doubt.", "r²SCAN+rVV10": -0.62, "HSE06-D3(BJ)": -0.48, "rev-vdW-DF2": -1.43, "RPBE": -1.75, "ωB97M-V": -0.23}, {"member": "bare wurtzite ZnO(10-10)", "note": "[Zn's share of the crystal] + 2 HCl + PMe₃ → ZnCl₂(PMe₃) + H₂O. It doesn't depend on the face.", "r²SCAN+rVV10": -1.04, "HSE06-D3(BJ)": -1.15, "rev-vdW-DF2": -1.1, "RPBE": -1.58, "ωB97M-V": -1.0}], "agreement": {"margin": 0.03, "all methods but RPBE": {"on_each_member's_sign": {"agree": 5, "disagree": 0}, "on_each_pair's_order": {"agree": 7, "disagree": 3}}, "all methods": {"on_each_member's_sign": {"agree": 4, "disagree": 1}, "on_each_pair's_order": {"agree": 6, "disagree": 4}}, "HSE06-D3(BJ) against r²SCAN+rVV10": {"on_each_member's_sign": {"agree": 5, "disagree": 0}, "on_each_pair's_order": {"agree": 10, "disagree": 0}, "mean_difference": 0.002, "mean_absolute_difference_as_percent_of_the_mean_size": 11.5, "mean_absolute_difference_in_changes_between_members_as_percent_of_their_mean_size": 18.2}, "rev-vdW-DF2 against r²SCAN+rVV10": {"on_each_member's_sign": {"agree": 5, "disagree": 0}, "on_each_pair's_order": {"agree": 7, "disagree": 3}, "mean_difference": -0.248, "mean_absolute_difference_as_percent_of_the_mean_size": 30.3, "mean_absolute_difference_in_changes_between_members_as_percent_of_their_mean_size": 44.3}, "ωB97M-V against r²SCAN+rVV10": {"on_each_member's_sign": {"agree": 3, "disagree": 0}, "on_each_pair's_order": {"agree": 3, "disagree": 0}, "mean_difference": 0.16, "mean_absolute_difference_as_percent_of_the_mean_size": 24.2, "mean_absolute_difference_in_changes_between_members_as_percent_of_their_mean_size": 25.7}, "RPBE against r²SCAN+rVV10": {"on_each_member's_sign": {"agree": 4, "disagree": 1}, "on_each_pair's_order": {"agree": 7, "disagree": 3}, "mean_difference": -0.728, "mean_absolute_difference_as_percent_of_the_mean_size": 89.0, "mean_absolute_difference_in_changes_between_members_as_percent_of_their_mean_size": 40.2}}}]}